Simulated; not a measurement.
{"series": "Thermal ALD from MoBr4 and SiH3N(CH3)2", "what_changes": "the film or its face", "about": "These values are gathered from the members' own records, and the series may have further members that aren't given here. A pair of members is compared in the methods that have both. The methods disagree on it if two put it in opposite orders, each by more than any stated margin, and it's otherwise too close to tell if one is within that margin. Signs are counted likewise. A percentage is null where the mean size is within the margin. Agreement between methods doesn't show that they're right.", "quantities": [{"quantity": "the lowest temperature at which the film grows, limited or not, in K", "methods_and_checks": ["Our own mean-field simulations of thermal ALD on one face of the film, every 25 °C from 50 to 650 °C, with rate constants from plane-wave DFT: rev-vdW-DF2's structures and vibrations, and each functional's single points. The model has only the film's own surface and buries free carbon only where a quantity says so, so it can miss the decomposition that ends a real window. It assumes that by-products never return, so that an uphill cycle can run, that a dose of Si or B limits itself, and that just one layer of a compound film can react in a cycle, and mixes freely. It also assumes that H and a co-reactant's own species don't crowd the precursor's, though in DFT's layers they do. Many windows rest on that, so a note gives rev-vdW-DF2's value with shared crowding where it differs. Each cycle has its own list of steps, whose choice can change a carbon-bearing precursor's growth hundreds of times, and decide whether there is any. A full layer can jam, since a step's products need their whole size in it, which can give a false lack of growth. Growth can be very sensitive to those sizes: making one residue 7% smaller cut one cycle's a hundredfold, and giving fragments that differ only in H their own sizes, in place of one, moved some onsets by over 200 K, in several functionals alike. Growth counts as the film's where it's near its composition, the precursor doesn't go on depositing with its residues, and no one foreign solid stays favoured, with over one atom a nm² of its foreign elements on the face, through all the doses (in unlimited growth, the precursor's) of the last cycle, or of most of the last ones where they swing. One usually is after some dose, so a real film may be impure. Growth doesn't count as self-limited where a longer dose of the precursor, or of a co-reactant with Al or Zn, was found to raise the deposit steeply, to several layers. All four functionals put every checked deposition from a halide, a carbonyl or RuO4 too far uphill, by about half of its enthalpy's mean size, so a lack of growth, or etching, may be false even where they agree. This model missed our pass mark against published processes (70% of each outcome right, and temperatures within 50 K, better than guessing their median and 75% in order). So did an earlier version, whose cases guided its changes. It ran at its own doses, on flat faces, and is fitted to no case, but wasn't built blind to any. Growth counted, self-limited or not, at any temperature that the paper tried, unless one foreign solid stayed favoured. The figures are rev-vdW-DF2's. Its new cases are too few for a pass. Of 6 processes that grew the metal, it grew it in 3, but all of those are just old cases with one more dose. In 6 that grew an oxide or a nitride, it grew no metal, but nothing else either. For 7 precursors, its temperatures of decomposition were a mean 219 K from the published ones (42% of the absolute temperature; +162 K with its sign), or 120 K (23%; +40 K) if their carbon can become graphite, against 85 K for guessing their median. Many of the published ones are only upper bounds, and one is disputed. On the old cases, which are no test of the changes, it grew the metal in 19 of the 24 that did (RPBE in 4, and rev-vdW-DF2 in 2 if every adsorbate crowds every other), and wrongly in 3 of the 11 that didn't. It was off by 78 K (16%; +58 K) in 18 lowest reported temperatures of growth, against 47 K for guessing, and by 267 K (50%; +255 K) in 8 of decomposition, or 126 K (24%; +37 K) with graphite, against 86 K. Temperatures outside 50 to 650 °C count as those ends, and without graphite 9 of the 15 precursors didn't decompose below 650 °C. Most of the processes that grew the metal burn the ligands of Ru, Rh or Ir, and none confirms the model's growth from a chloride, or of a silicide or an aluminide. The model also missed our pass mark on published processes for Co, Cu, Ni, Pt, W and four nitrides, with no silicide or aluminide among them. They were listed beforehand, but the model was then changed after runs on closely related cycles, and a few weren't calculated. In rev-vdW-DF2 it grew the metal in 13 of 15 that did (7 if every adsorbate crowds every other, and 4 in RPBE), though two of those were only a Cu precursor's own decomposition. The count stayed at 13 until more of nitrogen's steps were added, which made it 14, but that came after these results had been seen, so the gain is no test. It grew the metal in just 2 of 12 more that had been set aside as poorer tests. It grew a conducting nitride in 2 of 10 that did, and only from 450 °C. Of 28 that gave an oxide, another nitride or nothing, it wrongly grew the conductor in 11 (4 with that crowding), and nothing in 14. With O₂ or O₃ as the only co-reactant, all 12 processes of Co, Cu, Ni and W really gave oxides, but it gave the metal in 7. It was off by a mean 122 K (23% of the absolute temperature; +89 K with its sign) in 11 lowest reported temperatures of growth, most of all on the nitrides, against 79 K for guessing their median. In 11 temperatures of decomposition, many only bounds and none on Cu or Ni, it was off by 264 K (51%; +264 K), or 135 K (26%; +84 K) with graphite, against 66 K. Those figures count as 650 °C the 2 that didn't grow below that, and the 7 that didn't decompose (1 with graphite)."], "members": [{"member": "Mo₃Si(110)", "note": "None up to 923 K in rev-vdW-DF2, r²SCAN+rVV10, optB88-vdW and RPBE. Any metal from the precursor by itself grows at this compound face's rates, though it would soon cover the face, so such growth may be false. MoBr3 leaves as fast as its vapour pressure in the model allows at 400 °C in r²SCAN+rVV10. That rate is an upper bound, and the pressure can be several powers of ten off, so any etching, onset or end of growth there is unsure. In rev-vdW-DF2 at 250 to 400 °C a dose converts or removes nearly all of the main solid in the one layer within reach, so with a deeper reach it might go on."}, {"member": "Mo₅Si₃(110)", "note": "None up to 923 K in rev-vdW-DF2, r²SCAN+rVV10, optB88-vdW and RPBE. Any metal from the precursor by itself grows at this compound face's rates, though it would soon cover the face, so such growth may be false. MoBr3 leaves as fast as its vapour pressure in the model allows at 350 to 450 °C in rev-vdW-DF2; 400 to 500 °C in r²SCAN+rVV10; 375 to 475 °C in optB88-vdW. That rate is an upper bound, and the pressure can be several powers of ten off, so any etching, onset or end of growth there is unsure."}, {"member": "hexagonal MoSi₂(10-11)", "note": "None up to 923 K in rev-vdW-DF2, r²SCAN+rVV10, optB88-vdW and RPBE. How much of it would form wasn't calculated. Any metal from the precursor by itself grows at this compound face's rates, though it would soon cover the face, so such growth may be false. MoBr3 leaves as fast as its vapour pressure in the model allows at 400 °C in r²SCAN+rVV10. That rate is an upper bound, and the pressure can be several powers of ten off, so any etching, onset or end of growth there is unsure. At 400 °C in r²SCAN+rVV10 the cycles don't settle, but swing, and their mean is given. Such swings need the model's uniform layer, and may not be real. Up to 400 °C the film is etched as MoBr3 in only some functionals (375 to 400 °C in RPBE), so that may be their error. At 375 °C that gas's vapour pressure is about 1e-4 Pa in rev-vdW-DF2, 1e-6 Pa in r²SCAN+rVV10, 1e-5 Pa in optB88-vdW and 1e7 Pa in RPBE. Near or below the simulated amounts of Br* and N*, DFT's layers rebuild the face or react, so their saturation is unsure, and a real face may go on reacting."}, {"member": "tetragonal MoSi₂(110)", "note": "With shared crowding, none. The cycles already deposit from 423 K in rev-vdW-DF2 (solid C) and 423 K in optB88-vdW (solid C), and only the favouring of that solid keeps this from counting. How much of it would form wasn't calculated. Any metal from the precursor by itself grows at this compound face's rates, though it would soon cover the face, so such growth may be false. MoBr3 leaves as fast as its vapour pressure in the model allows at 350 to 400 °C in rev-vdW-DF2; 400 to 500 °C in r²SCAN+rVV10; 375 to 450 °C in optB88-vdW. That rate is an upper bound, and the pressure can be several powers of ten off, so any etching, onset or end of growth there is unsure. In rev-vdW-DF2 at 375 to 400 °C a dose converts or removes nearly all of the main solid in the one layer within reach, so with a deeper reach it might go on.", "rev-vdW-DF2": 498.0, "r²SCAN+rVV10": 573.0, "optB88-vdW": 448.0, "RPBE": 448.0}, {"member": "tetragonal MoSi₂(112)", "note": "None up to 923 K in RPBE. With shared crowding, 623 K. At 300 °C rev-vdW-DF2 favours solid MoBr2 after MoBr4, by 0.11 eV an atom. The model keeps such atoms on top, for another dose to remove, so a real film may be less pure, or that solid. Any metal from the precursor by itself grows at this compound face's rates, though it would soon cover the face, so such growth may be false. MoBr3 leaves as fast as its vapour pressure in the model allows at 400 °C in r²SCAN+rVV10. That rate is an upper bound, and the pressure can be several powers of ten off, so any etching, onset or end of growth there is unsure. In rev-vdW-DF2 at 275 to 400 °C a dose converts or removes nearly all of the main solid in the one layer within reach, so with a deeper reach it might go on. Near or below the simulated amounts of Si*, DFT's layers rebuild the face or react, so their saturation is unsure, and a real face may go on reacting.", "rev-vdW-DF2": 473.0, "r²SCAN+rVV10": 523.0, "optB88-vdW": 523.0}], "agreement": {"margin": 25.0, "all methods but RPBE": {"on_each_member's_sign": {"agree": 2, "disagree": 0}, "on_each_pair's_order": {"agree": 0, "disagree": 1}}, "all methods": {"on_each_member's_sign": {"agree": 2, "disagree": 0}, "on_each_pair's_order": {"agree": 0, "disagree": 1}}, "r²SCAN+rVV10 against rev-vdW-DF2": {"on_each_member's_sign": {"agree": 2, "disagree": 0}, "on_each_pair's_order": {"agree": 0, "disagree": 0, "too_close_to_tell": 1}, "mean_difference": 62.5, "mean_absolute_difference_as_percent_of_the_mean_size": 12.9, "mean_absolute_difference_in_changes_between_members_as_percent_of_their_mean_size": null}, "optB88-vdW against rev-vdW-DF2": {"on_each_member's_sign": {"agree": 2, "disagree": 0}, "on_each_pair's_order": {"agree": 0, "disagree": 0, "too_close_to_tell": 1}, "mean_difference": 0.0, "mean_absolute_difference_as_percent_of_the_mean_size": 10.3, "mean_absolute_difference_in_changes_between_members_as_percent_of_their_mean_size": null}}}, {"quantity": "the lowest temperature at which the precursor by itself goes on depositing its metal, or a carbide, nitride, oxide or phosphide of it, in K", "methods_and_checks": ["Our own mean-field simulations of thermal ALD on one face of the film, every 25 °C from 50 to 650 °C, with rate constants from plane-wave DFT: rev-vdW-DF2's structures and vibrations, and each functional's single points. The model has only the film's own surface and buries free carbon only where a quantity says so, so it can miss the decomposition that ends a real window. It assumes that by-products never return, so that an uphill cycle can run, that a dose of Si or B limits itself, and that just one layer of a compound film can react in a cycle, and mixes freely. It also assumes that H and a co-reactant's own species don't crowd the precursor's, though in DFT's layers they do. Many windows rest on that, so a note gives rev-vdW-DF2's value with shared crowding where it differs. Each cycle has its own list of steps, whose choice can change a carbon-bearing precursor's growth hundreds of times, and decide whether there is any. A full layer can jam, since a step's products need their whole size in it, which can give a false lack of growth. Growth can be very sensitive to those sizes: making one residue 7% smaller cut one cycle's a hundredfold, and giving fragments that differ only in H their own sizes, in place of one, moved some onsets by over 200 K, in several functionals alike. Growth counts as the film's where it's near its composition, the precursor doesn't go on depositing with its residues, and no one foreign solid stays favoured, with over one atom a nm² of its foreign elements on the face, through all the doses (in unlimited growth, the precursor's) of the last cycle, or of most of the last ones where they swing. One usually is after some dose, so a real film may be impure. Growth doesn't count as self-limited where a longer dose of the precursor, or of a co-reactant with Al or Zn, was found to raise the deposit steeply, to several layers. All four functionals put every checked deposition from a halide, a carbonyl or RuO4 too far uphill, by about half of its enthalpy's mean size, so a lack of growth, or etching, may be false even where they agree. This model missed our pass mark against published processes (70% of each outcome right, and temperatures within 50 K, better than guessing their median and 75% in order). So did an earlier version, whose cases guided its changes. It ran at its own doses, on flat faces, and is fitted to no case, but wasn't built blind to any. Growth counted, self-limited or not, at any temperature that the paper tried, unless one foreign solid stayed favoured. The figures are rev-vdW-DF2's. Its new cases are too few for a pass. Of 6 processes that grew the metal, it grew it in 3, but all of those are just old cases with one more dose. In 6 that grew an oxide or a nitride, it grew no metal, but nothing else either. For 7 precursors, its temperatures of decomposition were a mean 219 K from the published ones (42% of the absolute temperature; +162 K with its sign), or 120 K (23%; +40 K) if their carbon can become graphite, against 85 K for guessing their median. Many of the published ones are only upper bounds, and one is disputed. On the old cases, which are no test of the changes, it grew the metal in 19 of the 24 that did (RPBE in 4, and rev-vdW-DF2 in 2 if every adsorbate crowds every other), and wrongly in 3 of the 11 that didn't. It was off by 78 K (16%; +58 K) in 18 lowest reported temperatures of growth, against 47 K for guessing, and by 267 K (50%; +255 K) in 8 of decomposition, or 126 K (24%; +37 K) with graphite, against 86 K. Temperatures outside 50 to 650 °C count as those ends, and without graphite 9 of the 15 precursors didn't decompose below 650 °C. Most of the processes that grew the metal burn the ligands of Ru, Rh or Ir, and none confirms the model's growth from a chloride, or of a silicide or an aluminide. The model also missed our pass mark on published processes for Co, Cu, Ni, Pt, W and four nitrides, with no silicide or aluminide among them. They were listed beforehand, but the model was then changed after runs on closely related cycles, and a few weren't calculated. In rev-vdW-DF2 it grew the metal in 13 of 15 that did (7 if every adsorbate crowds every other, and 4 in RPBE), though two of those were only a Cu precursor's own decomposition. The count stayed at 13 until more of nitrogen's steps were added, which made it 14, but that came after these results had been seen, so the gain is no test. It grew the metal in just 2 of 12 more that had been set aside as poorer tests. It grew a conducting nitride in 2 of 10 that did, and only from 450 °C. Of 28 that gave an oxide, another nitride or nothing, it wrongly grew the conductor in 11 (4 with that crowding), and nothing in 14. With O₂ or O₃ as the only co-reactant, all 12 processes of Co, Cu, Ni and W really gave oxides, but it gave the metal in 7. It was off by a mean 122 K (23% of the absolute temperature; +89 K with its sign) in 11 lowest reported temperatures of growth, most of all on the nitrides, against 79 K for guessing their median. In 11 temperatures of decomposition, many only bounds and none on Cu or Ni, it was off by 264 K (51%; +264 K), or 135 K (26%; +84 K) with graphite, against 66 K. Those figures count as 650 °C the 2 that didn't grow below that, and the 7 that didn't decompose (1 with graphite)."], "members": [{"member": "Mo₃Si(110)", "note": "None up to 923 K in r²SCAN+rVV10 and RPBE. Any metal from the precursor by itself grows at this compound face's rates, though it would soon cover the face, so such growth may be false. MoBr3 leaves as fast as its vapour pressure in the model allows at 400 °C in r²SCAN+rVV10. That rate is an upper bound, and the pressure can be several powers of ten off, so any etching, onset or end of growth there is unsure.", "rev-vdW-DF2": 648.0, "optB88-vdW": 698.0}, {"member": "Mo₅Si₃(110)", "note": "None up to 923 K in RPBE. Any metal from the precursor by itself grows at this compound face's rates, though it would soon cover the face, so such growth may be false. MoBr3 leaves as fast as its vapour pressure in the model allows at 400 °C in r²SCAN+rVV10. That rate is an upper bound, and the pressure can be several powers of ten off, so any etching, onset or end of growth there is unsure.", "r²SCAN+rVV10": 873.0, "optB88-vdW": 798.0}, {"member": "hexagonal MoSi₂(10-11)", "note": "None up to 923 K in r²SCAN+rVV10 and RPBE. Any metal from the precursor by itself grows at this compound face's rates, though it would soon cover the face, so such growth may be false. MoBr3 leaves as fast as its vapour pressure in the model allows at 400 °C in r²SCAN+rVV10. That rate is an upper bound, and the pressure can be several powers of ten off, so any etching, onset or end of growth there is unsure. Near or below the simulated amounts of Br*, DFT's layers rebuild the face or react, so their saturation is unsure, and a real face may go on reacting.", "rev-vdW-DF2": 648.0, "optB88-vdW": 698.0}, {"member": "tetragonal MoSi₂(110)", "note": "None up to 923 K in r²SCAN+rVV10. Any metal from the precursor by itself grows at this compound face's rates, though it would soon cover the face, so such growth may be false. MoBr3 leaves as fast as its vapour pressure in the model allows at 400 °C in r²SCAN+rVV10. That rate is an upper bound, and the pressure can be several powers of ten off, so any etching, onset or end of growth there is unsure.", "rev-vdW-DF2": 798.0, "optB88-vdW": 798.0, "RPBE": 648.0}, {"member": "tetragonal MoSi₂(112)", "note": "None up to 923 K in r²SCAN+rVV10. Any metal from the precursor by itself grows at this compound face's rates, though it would soon cover the face, so such growth may be false. MoBr3 leaves as fast as its vapour pressure in the model allows at 400 °C in r²SCAN+rVV10. That rate is an upper bound, and the pressure can be several powers of ten off, so any etching, onset or end of growth there is unsure.", "rev-vdW-DF2": 798.0, "optB88-vdW": 848.0, "RPBE": 923.0}]}, {"quantity": "the width of the film's window of self-limited growth up to 400 °C, in K (25 for each temperature in it)", "methods_and_checks": ["Our own mean-field simulations of thermal ALD on one face of the film, every 25 °C from 50 to 650 °C, with rate constants from plane-wave DFT: rev-vdW-DF2's structures and vibrations, and each functional's single points. The model has only the film's own surface and buries free carbon only where a quantity says so, so it can miss the decomposition that ends a real window. It assumes that by-products never return, so that an uphill cycle can run, that a dose of Si or B limits itself, and that just one layer of a compound film can react in a cycle, and mixes freely. It also assumes that H and a co-reactant's own species don't crowd the precursor's, though in DFT's layers they do. Many windows rest on that, so a note gives rev-vdW-DF2's value with shared crowding where it differs. Each cycle has its own list of steps, whose choice can change a carbon-bearing precursor's growth hundreds of times, and decide whether there is any. A full layer can jam, since a step's products need their whole size in it, which can give a false lack of growth. Growth can be very sensitive to those sizes: making one residue 7% smaller cut one cycle's a hundredfold, and giving fragments that differ only in H their own sizes, in place of one, moved some onsets by over 200 K, in several functionals alike. Growth counts as the film's where it's near its composition, the precursor doesn't go on depositing with its residues, and no one foreign solid stays favoured, with over one atom a nm² of its foreign elements on the face, through all the doses (in unlimited growth, the precursor's) of the last cycle, or of most of the last ones where they swing. One usually is after some dose, so a real film may be impure. Growth doesn't count as self-limited where a longer dose of the precursor, or of a co-reactant with Al or Zn, was found to raise the deposit steeply, to several layers. All four functionals put every checked deposition from a halide, a carbonyl or RuO4 too far uphill, by about half of its enthalpy's mean size, so a lack of growth, or etching, may be false even where they agree. This model missed our pass mark against published processes (70% of each outcome right, and temperatures within 50 K, better than guessing their median and 75% in order). So did an earlier version, whose cases guided its changes. It ran at its own doses, on flat faces, and is fitted to no case, but wasn't built blind to any. Growth counted, self-limited or not, at any temperature that the paper tried, unless one foreign solid stayed favoured. The figures are rev-vdW-DF2's. Its new cases are too few for a pass. Of 6 processes that grew the metal, it grew it in 3, but all of those are just old cases with one more dose. In 6 that grew an oxide or a nitride, it grew no metal, but nothing else either. For 7 precursors, its temperatures of decomposition were a mean 219 K from the published ones (42% of the absolute temperature; +162 K with its sign), or 120 K (23%; +40 K) if their carbon can become graphite, against 85 K for guessing their median. Many of the published ones are only upper bounds, and one is disputed. On the old cases, which are no test of the changes, it grew the metal in 19 of the 24 that did (RPBE in 4, and rev-vdW-DF2 in 2 if every adsorbate crowds every other), and wrongly in 3 of the 11 that didn't. It was off by 78 K (16%; +58 K) in 18 lowest reported temperatures of growth, against 47 K for guessing, and by 267 K (50%; +255 K) in 8 of decomposition, or 126 K (24%; +37 K) with graphite, against 86 K. Temperatures outside 50 to 650 °C count as those ends, and without graphite 9 of the 15 precursors didn't decompose below 650 °C. Most of the processes that grew the metal burn the ligands of Ru, Rh or Ir, and none confirms the model's growth from a chloride, or of a silicide or an aluminide. The model also missed our pass mark on published processes for Co, Cu, Ni, Pt, W and four nitrides, with no silicide or aluminide among them. They were listed beforehand, but the model was then changed after runs on closely related cycles, and a few weren't calculated. In rev-vdW-DF2 it grew the metal in 13 of 15 that did (7 if every adsorbate crowds every other, and 4 in RPBE), though two of those were only a Cu precursor's own decomposition. The count stayed at 13 until more of nitrogen's steps were added, which made it 14, but that came after these results had been seen, so the gain is no test. It grew the metal in just 2 of 12 more that had been set aside as poorer tests. It grew a conducting nitride in 2 of 10 that did, and only from 450 °C. Of 28 that gave an oxide, another nitride or nothing, it wrongly grew the conductor in 11 (4 with that crowding), and nothing in 14. With O₂ or O₃ as the only co-reactant, all 12 processes of Co, Cu, Ni and W really gave oxides, but it gave the metal in 7. It was off by a mean 122 K (23% of the absolute temperature; +89 K with its sign) in 11 lowest reported temperatures of growth, most of all on the nitrides, against 79 K for guessing their median. In 11 temperatures of decomposition, many only bounds and none on Cu or Ni, it was off by 264 K (51%; +264 K), or 135 K (26%; +84 K) with graphite, against 66 K. Those figures count as 650 °C the 2 that didn't grow below that, and the 7 that didn't decompose (1 with graphite)."], "members": [{"member": "Mo₃Si(110)", "note": "Any metal from the precursor by itself grows at this compound face's rates, though it would soon cover the face, so such growth may be false. MoBr3 leaves as fast as its vapour pressure in the model allows at 400 °C in r²SCAN+rVV10. That rate is an upper bound, and the pressure can be several powers of ten off, so any etching, onset or end of growth there is unsure. In rev-vdW-DF2 at 250 to 400 °C a dose converts or removes nearly all of the main solid in the one layer within reach, so with a deeper reach it might go on.", "rev-vdW-DF2": 0.0, "r²SCAN+rVV10": 0.0, "optB88-vdW": 0.0, "RPBE": 0.0}, {"member": "Mo₅Si₃(110)", "note": "Any metal from the precursor by itself grows at this compound face's rates, though it would soon cover the face, so such growth may be false. MoBr3 leaves as fast as its vapour pressure in the model allows at 350 to 450 °C in rev-vdW-DF2; 400 to 500 °C in r²SCAN+rVV10; 375 to 475 °C in optB88-vdW. That rate is an upper bound, and the pressure can be several powers of ten off, so any etching, onset or end of growth there is unsure.", "rev-vdW-DF2": 0.0, "r²SCAN+rVV10": 0.0, "optB88-vdW": 0.0, "RPBE": 0.0}, {"member": "hexagonal MoSi₂(10-11)", "note": "Any metal from the precursor by itself grows at this compound face's rates, though it would soon cover the face, so such growth may be false. MoBr3 leaves as fast as its vapour pressure in the model allows at 400 °C in r²SCAN+rVV10. That rate is an upper bound, and the pressure can be several powers of ten off, so any etching, onset or end of growth there is unsure. At 400 °C in r²SCAN+rVV10 the cycles don't settle, but swing, and their mean is given. Such swings need the model's uniform layer, and may not be real. Up to 400 °C the film is etched as MoBr3 in only some functionals (375 to 400 °C in RPBE), so that may be their error. At 375 °C that gas's vapour pressure is about 1e-4 Pa in rev-vdW-DF2, 1e-6 Pa in r²SCAN+rVV10, 1e-5 Pa in optB88-vdW and 1e7 Pa in RPBE. Near or below the simulated amounts of Br* and N*, DFT's layers rebuild the face or react, so their saturation is unsure, and a real face may go on reacting.", "rev-vdW-DF2": 0.0, "r²SCAN+rVV10": 0.0, "optB88-vdW": 0.0, "RPBE": 0.0}, {"member": "tetragonal MoSi₂(110)", "note": "With shared crowding, 0 K. Any metal from the precursor by itself grows at this compound face's rates, though it would soon cover the face, so such growth may be false. MoBr3 leaves as fast as its vapour pressure in the model allows at 350 to 400 °C in rev-vdW-DF2; 400 to 500 °C in r²SCAN+rVV10; 375 to 450 °C in optB88-vdW. That rate is an upper bound, and the pressure can be several powers of ten off, so any etching, onset or end of growth there is unsure. In rev-vdW-DF2 at 375 to 400 °C a dose converts or removes nearly all of the main solid in the one layer within reach, so with a deeper reach it might go on."}, {"member": "tetragonal MoSi₂(112)", "note": "With shared crowding, 75 K. At 300 °C rev-vdW-DF2 favours solid MoBr2 after MoBr4, by 0.11 eV an atom. The model keeps such atoms on top, for another dose to remove, so a real film may be less pure, or that solid. Any metal from the precursor by itself grows at this compound face's rates, though it would soon cover the face, so such growth may be false. MoBr3 leaves as fast as its vapour pressure in the model allows at 400 °C in r²SCAN+rVV10. That rate is an upper bound, and the pressure can be several powers of ten off, so any etching, onset or end of growth there is unsure. In rev-vdW-DF2 at 275 to 400 °C a dose converts or removes nearly all of the main solid in the one layer within reach, so with a deeper reach it might go on. Near or below the simulated amounts of Si*, DFT's layers rebuild the face or react, so their saturation is unsure, and a real face may go on reacting.", "RPBE": 0.0}]}]}